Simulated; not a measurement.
{"property": "ideal tensile strength", "host": "Cu2O", "host_structure": "cuprite", "load": "tension along [1 1 1]", "series": ["Ideal strengths of cuprite Cu2O", "The ideal strength of cuprite crystals in tension along [1 1 1]"], "definition": "The crystal is stretched along [1 1 1], which is z, with its atoms and the other five stresses relaxed. The x axis is along [1 -1 0]. The ideal strength is the first peak of the true stress against the engineering strain, along a path that keeps the cell's periodicity and the symmetry that the load leaves. It is an upper bound for a crystal with no defects, and real ones usually fail far below it.", "method": "r²SCAN, PBEsol and RPBE each relaxed the crystal and followed its own path, in VASP 6.6.1 (a patched build), in a cell of 6 atoms with 256 k-points and Gaussian smearing of 0.07 eV. All values are from plane waves to 600 eV and the PAW datasets Cu_GW and O_GW_new. Stresses were corrected for the basis's Pulay stress. An optimiser of ours relaxed whatever the load's symmetry leaves free, until what was left should change the stress by about 1% or 0.02 GPa, though a point, even the peak, can be some 6% high where the crystal is about to give way. The highest point was then nudged, within that symmetry, and relaxed again more tightly. A fall of under 2% or 0.03 GPa isn't counted as a peak. The peak is the highest calculated point, so its strain can be off by half a step, and its stress can be about 2% low. HSE06 is a single point at r²SCAN's peak, on 54 k-points. Its stress is the slope of its energy along that path, with r²SCAN's change to the finer mesh added, so it only estimates its own peak. The runs had no spin. r²SCAN's path was tested near its highest stress, and further back if it was unstable there. The test took the phonons by finite displacements (Phonopy), at the 4 wavevectors of a supercell of 24 atoms with 20 k-points, and long waves in every direction from the elastic constants under that stress. It misses instabilities at other wavevectors, and any that has healed by that strain. Wavevectors are in the conventional cell's reciprocal vectors. Gaps are those on the k-mesh. There is no spin–orbit coupling, zero-point motion or temperature.", "known_errors": "On the cases calculated so far, the main method missed its check against published measurements, most of them taken from abstracts or at second hand: the limit in tension should be at least the strength of the best whiskers, nanowires and sheets, and was 2.4 times that at the median of 31 axes. But it was over 10% below in 5, mostly fcc metals along [1 1 0], whose measurements are themselves doubtful. Over all, the order was right in 84% of the pairs whose measurements differ by over 30%. In a sample of cases, a finer k-mesh with less smearing moved most peaks by under 1%, but several metals' by up to 7%. Where a curve pauses, the mesh can also decide whether that pause counts as the first peak, and so change the value severalfold. Single points in a second code, our DFT code, on the same structures gave most peak stresses within 2%, and all over 1 GPa within 6%. Where PBEsol's peak was estimated in the same way as HSE06's, as a test, it missed that functional's own by 1% at the median, but by over 10% in a few cases.", "peak_stress_GPa": {"r2SCAN": 12.1, "PBEsol": 11.8, "RPBE": 7.7, "HSE06": 11.9}, "agreement": "The methods span 4.4 GPa, or 40% of their mean size.", "strain_at_the_peak_percent": {"r2SCAN": 32.5, "PBEsol": 32.5, "RPBE": 27.5}, "how_the_path_ends": {"r2SCAN, PBEsol and RPBE": "The stress passes through a smooth peak."}, "earlier_instability": "In r²SCAN no tested phonon or long wave is clearly unstable at a strain of 30.0%, where the stress is 99% of its highest.", "peak_stress_over_modulus_under_this_load_r2SCAN": 0.56, "unstrained_crystal": {"space_group": "Pn-3m (224)", "conventional_cell_to_which_the_indices_refer": {"r2SCAN": {"a_ang": 4.247}, "PBEsol": {"a_ang": 4.222}, "RPBE": {"a_ang": 4.351}}, "modulus_under_this_load_from_the_elastic_constants_r2SCAN_GPa": 21.5, "the_same_from_a_parabola_through_the_path's_first_three_points_r2SCAN_GPa": 24.7, "structure_r2SCAN": {"cell_ang": [[3.003, 1.734, 2.452], [-3.003, 1.734, 2.452], [0.0, -3.468, 2.452]], "atoms_ang": ["Cu 0.000 0.000 1.839", "Cu 0.000 1.734 4.291", "Cu 1.502 -0.867 4.291", "Cu -1.502 -0.867 4.291", "O 0.000 0.000 0.000", "O 0.000 0.000 3.678"]}}, "path_r2SCAN": {"columns": ["strain_percent", "stress_GPa", "energy_meV_per_atom", "volume_change_percent", "strain_along_x_percent", "strain_along_y_percent", "the_Cu–O_bond_that_stretches_most_ang", "gap_eV"], "rows": ["0.0 | 0.0 | 0.0 | 0.0 | 0.0 | 0.0 | 1.839 | 0.79", "1.0 | 0.22 | 0.0 | 0.1 | -0.5 | -0.5 | 1.841 | 0.77", "2.5 | 0.44 | 0.5 | 0.0 | -1.2 | -1.2 | 1.844 | 0.75", "5.0 | 0.77 | 1.7 | -0.2 | -2.5 | -2.5 | 1.848 | 0.71", "7.5 | 1.28 | 3.6 | -0.5 | -3.8 | -3.8 | 1.856 | 0.67", "10.0 | 1.76 | 6.3 | -1.0 | -5.1 | -5.1 | 1.864 | 0.64", "12.5 | 2.56 | 10.1 | -1.5 | -6.4 | -6.4 | 1.875 | 0.63", "15.0 | 3.54 | 15.4 | -2.0 | -7.7 | -7.7 | 1.889 | 0.63", "17.5 | 4.86 | 22.4 | -2.4 | -8.9 | -8.9 | 1.907 | 0.66", "20.0 | 6.43 | 31.7 | -2.6 | -9.9 | -9.9 | 1.93 | 0.7", "22.5 | 8.12 | 43.4 | -2.7 | -10.9 | -10.9 | 1.959 | 0.77", "25.0 | 9.74 | 57.4 | -2.5 | -11.7 | -11.7 | 1.995 | 0.81", "27.5 | 11.1 | 73.6 | -2.0 | -12.3 | -12.3 | 2.037 | 0.85", "30.0 | 11.9 | 91.1 | -1.2 | -12.8 | -12.8 | 2.089 | 0.85", "32.5 | 12.1 | 109.0 | -0.2 | -13.2 | -13.2 | 2.148 | 0.84", "35.0 | 11.6 | 126.8 | 1.0 | -13.5 | -13.5 | 2.211 | 0.84"]}, "tests_of_stability_r2SCAN": {"columns": ["strain_percent", "lowest_phonon", "stiffness_of_the_softest_long_wave_GPa"], "rows": ["30.0 | 1.72 THz at q = (0, 0.5, 0.5) | 11.0"]}, "path_PBEsol_strain_percent_and_stress_GPa": "0.0 0.03; 1.0 0.13; 2.5 0.28; 5.0 0.52; 7.5 0.81; 10.0 1.21; 12.5 1.87; 15.0 2.81; 17.5 4.1; 20.0 5.65; 22.5 7.4; 25.0 9.08; 27.5 10.5; 30.0 11.5; 32.5 11.8; 35.0 11.5", "path_RPBE_strain_percent_and_stress_GPa": "0.0 -0.01; 1.0 0.28; 1.38 0.34; 1.75 0.43; 2.5 0.61; 5.0 1.23; 7.5 1.84; 10.0 2.47; 12.5 3.2; 15.0 4.06; 17.5 5.01; 20.0 5.95; 22.5 6.82; 25.0 7.44; 27.5 7.7; 30.0 7.46", "at_the_highest_stress_r2SCAN": {"space_group": "R-3m (166)", "stresses_xx_yy_zz_yz_xz_xy_GPa_tension_positive": [0.02, 0.02, 12.1, 0.0, 0.0, 0.0], "bonds_in_the_cell_with_their_lengths_unstrained_and_here_ang": ["2 Cu–O: 1.84 to 2.15", "6 Cu–O: 1.84 to 1.86"], "structure": {"cell_ang": [[2.607, 1.505, 3.249], [-2.607, 1.505, 3.249], [0.0, -3.01, 3.249]], "atoms_ang": ["Cu 0.000 0.000 2.437", "Cu 0.000 1.505 5.686", "Cu 1.303 -0.752 5.686", "Cu -1.303 -0.752 5.686", "O 0.000 0.000 0.289", "O 0.000 0.000 4.584"]}}, "gaps_there_on_HSE06's_mesh_eV": {"HSE06": 2.03, "r2SCAN": 1.0}, "run_times": ["r²SCAN relaxation of the crystal, in VASP (6 atoms): 124 s on 16 vCPUs (AMD EPYC).", "r²SCAN relaxations along the path, in VASP (6 atoms): 851 s on 16 vCPUs (AMD EPYC).", "HSE06 single point at the peak, in VASP (6 atoms): 313 s on 32 vCPUs (AMD EPYC).", "r²SCAN single point at the peak, in VASP (6 atoms): 26 s on 16 vCPUs (Intel Xeon).", "r²SCAN phonons and stiffness of the unstrained crystal, in VASP (24 atoms): 298 s on 32 vCPUs (Intel Xeon).", "r²SCAN phonons and stiffness of the strained crystal, in VASP (24 atoms): 817 s on 32 vCPUs (AMD EPYC).", "PBEsol relaxation of the crystal, in VASP (6 atoms): 32 s on 16 vCPUs (Intel Xeon).", "PBEsol relaxations along the path, in VASP (6 atoms): 475 s on 16 vCPUs (Intel Xeon).", "RPBE relaxation of the crystal, in VASP (6 atoms): 29 s on 16 vCPUs (Intel Xeon).", "RPBE relaxations along the path, in VASP (6 atoms): 316 s on 16 vCPUs (Intel Xeon)."]}